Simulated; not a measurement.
{"property": "nucleation of a metal on a surface: a small cluster, flat against heaped", "metal": "In", "atoms": 4, "substrate": "Ru(0001), with a quarter layer of O in hcp hollows (2×2)", "series": ["In clusters on Ru(0001), with a quarter layer of O in hcp hollows (2×2), by the number of atoms", "Clusters of 4 atoms on Ru(0001), with a quarter layer of O in hcp hollows (2×2), by the metal", "Clusters of 4 In atoms, by the substrate"], "slab": "The slab was cut from the bulk crystal, with 4 atomic layers. The lowest 2 are held at the bulk's places. Its cell has 68 atoms.", "method": "Plane-wave PAW DFT, with a dipole correction, a 3×3 k-mesh and 0.15 eV of Gaussian smearing, from which the energies are extrapolated to none. r²SCAN+rVV10 (cutoff 570 eV) chose the structures. RPBE (510 eV) and PBEsol (510 eV) relaxed those again wherever they give a value, with no wider search. All are on r²SCAN+rVV10's lattice. In the DFT code each final energy had a search for lower electronic states with collinear spins, which doesn't try every magnetic order. There is no spin–orbit, zero-point or thermal term, and no vibrations were calculated. The free atom is in each method's lowest state, which needn't be the real atom's.", "search": "The learned potentials PET-MAD-S v1.6.0 and PET-OMat-S v1.0.0 (with D3) and a third one relaxed 450 random, grown and altered starts, and any that split or came within 4.3 Å of its periodic image was dropped. r²SCAN+rVV10 at 450 eV on a 2×2 k-mesh shifted off Γ began to relax 19 of their low structures, and went on with 8, of which 4 had the full settings. A potential also chose some of the relaxations' steps, but every structure here ends on DFT's own forces (at most 0.06 eV/Å, or 0.08 in the other relaxed methods).", "definitions": "A cluster is heaped if an atom sits on top of others, or stands over 1.2 Å above one and clearly further from the slab, so an upright one counts. Any other is called flat, and can be tilted, puckered or even three-dimensional. Either may be a saddle. One under which a bond of the slab has parted counts apart, as reacted. Reactions, alloying and defects weren't searched for. But for their difference, the energies are of the lower of flat and heaped, and a positive binding is a gain.", "known_errors": "This method missed our own marks against measurements. In r²SCAN+rVV10, dimers' binding on metals had a median error of 47% (0.09 eV; always guessing the measured median gives 34%), too strong in 6 of 14, with the right sign in 10 of 11 changes over 0.1 eV. Lone atoms' binding, nearly all on metals, had a median error of 26% (0.53 eV; always guessing the measured median gives 15%), too strong in 21 of 26, with the right sign in 48 of 62 changes over 0.1 eV. Whether the flat cluster of six is the lower gave the observed wetting in 50 of 59 pairs, and wrongly said 'wets' in 9 and 'does not wet' in 0, while guessing that metals alone are wetted gets 50. No nitride, silica or passivated face was among these. A search of twice the effort from another seed, on 25 random pairs of this sort, ended over 0.1 eV lower for 8 of 129 structures and as much higher for 1 (by at most 1.2 eV, or 11% of that one's binding against free atoms). It found 6 forms that the first hadn't, and missed 3. With a denser mesh (and a metal one layer thicker) or a wider sheet, the binding per atom of 12 clusters of four against free atoms moved by at most 0.09 eV (2%). Heaped less flat moved by at most 0.11 eV (10% of its mean size), but for one case whose new search missed the lowest heap, by 2.0 eV.", "doubts": ["Some of these results are doubtful; see the notes after them."], "energies_eV": {"heaped less flat, for the whole cluster (positive if flat is lower)": {"r²SCAN+rVV10": 0.62, "RPBE": 0.48, "PBEsol": 0.63}, "binding per atom, against lone adatoms": {"r²SCAN+rVV10": 0.09, "RPBE": -0.05, "PBEsol": 0.11}, "binding of the last atom, against a lone adatom": {"r²SCAN+rVV10": 0.04, "RPBE": -0.17, "PBEsol": -0.01}, "binding per atom, against free atoms": {"r²SCAN+rVV10": 3.23, "RPBE": 2.33, "PBEsol": 3.21}, "binding against two clusters, of 2 and 2 atoms": {"r²SCAN+rVV10": 0.03, "RPBE": -0.18, "PBEsol": 0.01}}, "agreement_on_the_sign": {"heaped less flat, for the whole cluster (positive if flat is lower)": "all 3 methods agree", "binding per atom, against lone adatoms": "the methods disagree"}, "structures_in_r²SCAN+rVV10": {"surface_cell_ang": [[10.79, 0.0], [-5.39, 9.34]], "flat": {"shape": "planar", "raised_atoms": 0, "distances_between_neighbours_ang": [2.98, 2.99, 3.0], "each_atom's_nearest_in_the_slab_ang": ["Ru 2.69, O 2.85, Ru 2.95", "Ru 2.78, O 2.84, Ru 2.87, Ru 2.98, O 3.18", "Ru 2.69, O 2.88, Ru 2.98", "Ru 2.76, Ru 2.83, Ru 2.98, O 2.99, O 3.08"], "heights_over_the_clean_slab's_highest_atom_but_H_ang": [1.25, 1.28, 1.26, 1.26], "largest_move_of_a_slab_atom_but_H_ang": 0.12, "bader_charge_e": 1.53, "atoms'_Hirshfeld_moments_muB": [0.0, 0.0, 0.0, 0.0], "moment_of_the_cell_muB": 0.0, "work_function_eV": 4.43, "binding_within_the_cluster_lifted_off_and_frozen_eV": 4.05, "binding_of_that_frozen_cluster_to_the_slab_eV": 8.87, "distance_to_its_periodic_image_ang": 4.9, "atoms_from_its_middle_ang": ["In -2.88 -2.91 -0.01", "In -1.16 -0.47 0.02", "In 3.49 1.40 0.00", "In 0.55 1.98 -0.01"], "nearest_slab_atoms_ang": ["Ru -3.65 -3.64 -2.48", "Ru 4.47 1.05 -2.48", "Ru 0.46 3.38 -2.38", "Ru -2.24 -1.31 -2.40", "Ru 1.76 1.08 -2.40", "O -3.71 -0.47 -1.22", "Ru -0.94 1.05 -2.42", "O 1.79 -0.59 -1.18", "Ru 0.36 -1.34 -2.40", "O -1.01 4.21 -1.23", "Ru 3.03 3.36 -2.39", "Ru -0.93 -3.55 -2.39", "O 4.48 4.17 -1.22"]}, "heaped": {"shape": "three-dimensional", "raised_atoms": 1, "distances_between_neighbours_ang": [2.8, 2.8, 2.81], "each_atom's_nearest_in_the_slab_ang": ["Ru 2.56", "Ru 2.56", "Ru 2.56", "Ru 3.88"], "heights_over_the_clean_slab's_highest_atom_but_H_ang": [1.22, 1.22, 1.22, 2.52], "largest_move_of_a_slab_atom_but_H_ang": 0.11, "bader_charge_e": 1.29, "atoms'_Hirshfeld_moments_muB": [0.0, 0.0, 0.0, 0.0], "moment_of_the_cell_muB": 0.0, "work_function_eV": 4.11, "binding_within_the_cluster_lifted_off_and_frozen_eV": 4.46, "binding_of_that_frozen_cluster_to_the_slab_eV": 7.83, "distance_to_its_periodic_image_ang": 6.5, "atoms_from_its_middle_ang": ["In -2.15 -1.25 -0.32", "In 2.17 -1.23 -0.32", "In -0.02 2.48 -0.32", "In 0.00 0.00 0.97"], "nearest_slab_atoms_ang": ["Ru 0.00 3.13 -2.80", "Ru 2.72 -1.58 -2.80", "Ru -2.72 -1.58 -2.80", "O 2.77 1.59 -1.48", "O -2.77 1.59 -1.48", "O 0.00 -3.21 -1.48", "Ru 1.30 0.74 -2.61", "Ru -1.29 0.74 -2.61", "Ru 0.00 -1.50 -2.61"]}}, "lone_adatom": {"binding_against_the_free_atom_eV": {"r²SCAN+rVV10": 3.14, "RPBE": 2.38, "PBEsol": 3.1}, "in_r²SCAN+rVV10": {"each_atom's_nearest_in_the_slab_ang": ["O 2.43, Ru 2.78"], "heights_over_the_clean_slab's_highest_atom_but_H_ang": [1.34], "largest_move_of_a_slab_atom_but_H_ang": 0.09, "bader_charge_e": 0.57, "atoms'_Hirshfeld_moments_muB": [0.0], "moment_of_the_cell_muB": 0.0, "work_function_eV": 4.79}}, "free_atom's_unpaired_electrons": {"r²SCAN+rVV10": 1.0, "RPBE": 1.0, "PBEsol": 1.0}, "clean_slab_in_r²SCAN+rVV10": {"work_function_eV": 5.3}, "other_runs": "Those of the lone adatom, the clean slab and the other references are in this pair's record of two atoms, and each smaller cluster's in its own.", "notes_on_the_results": {"doubts": ["The clean slab is magnetic in r²SCAN+rVV10, which may be an artefact, and the energies there include whatever of that magnetism the metal quenches."]}, "run_times": ["relaxations with a learned potential, and not DFT, 5 runs (72 atoms): 1 to 22 s each on one shared H100.", "search for a cluster's structures on the learned potential PET-MAD-S v1.6.0 (72 atoms): 360 s on 8 vCPUs (Intel Xeon).", "search for a cluster's structures on the learned potential PET-OMat-S v1.0.0 (72 atoms): 276 s on 8 vCPUs (AMD EPYC).", "r²SCAN+rVV10 points of a first look at a cluster, in the DFT code, 10 runs (72 atoms): 78 to 399 s each on 8 vCPUs (AMD EPYC, AMD EPYC 9755, Intel Xeon).", "r²SCAN+rVV10 points of a first look at a cluster (first steps chosen on PET-MAD-S v1.6.0, corrected to them), in the DFT code, 4 runs (72 atoms): 86 to 167 s each on 8 vCPUs (AMD EPYC, AMD EPYC 9755, Intel Xeon).", "r²SCAN+rVV10 points of a first look at a cluster (first steps chosen on PET-OMat-S v1.0.0, corrected to them), in the DFT code, 5 runs (72 atoms): 98 to 132 s each on 8 vCPUs (AMD EPYC, AMD EPYC 9755, Intel Xeon).", "r²SCAN+rVV10 points that relax a cluster (first steps chosen on PET-MAD-S v1.6.0, corrected to them), in the DFT code (72 atoms): 124 s on 8 vCPUs (AMD EPYC 9755).", "r²SCAN+rVV10 points that relax a cluster, with the search for lower states (first steps chosen on PET-MAD-S v1.6.0, corrected to them), in the DFT code, 2 runs (72 atoms): 2,217 to 2,731 s each on 16 vCPUs (Intel Xeon).", "r²SCAN+rVV10 points that relax a cluster, with the search for lower states, in the DFT code, 2 runs (72 atoms): 2,104 to 4,135 s each on 16 vCPUs (Intel Xeon).", "RPBE points that relax a cluster, with the search for lower states (first steps chosen on PET-MAD-S v1.6.0, corrected to them), in the DFT code (72 atoms): 1,074 s on 16 vCPUs (Intel Xeon).", "PBEsol points that relax a cluster, with the search for lower states (first steps chosen on PET-MAD-S v1.6.0, corrected to them), in the DFT code (72 atoms): 986 s on 16 vCPUs (Intel Xeon).", "r²SCAN+rVV10 single points of a cluster lifted off its slab, with the search for lower states, in the DFT code, 2 runs (4 atoms): 169 to 464 s each on 8 vCPUs (AMD EPYC, Intel Xeon).", "RPBE points that relax a cluster, with the search for lower states, in the DFT code (72 atoms): 811 s on 16 vCPUs (Intel Xeon).", "PBEsol points that relax a cluster, with the search for lower states, in the DFT code (72 atoms): 308 s on 16 vCPUs (AMD EPYC)."]}